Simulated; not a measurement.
{"formula": "HfNi6Sn", "space_group": "P4/mmm", "property": "plasma frequency and Fermi velocity", "method": {"name": "r²SCAN", "program": "The DFT code and BoltzTraP2 26.3.1", "known_error": "In our tests on 28 metals, its plasma frequencies missed the measured ones by 13% in the median and were mostly too high, most of all in the magnets Fe and FeSn, at 1.7 and 2.6 times the measured."}, "notes": ["BoltzTraP2 interpolated the bands from 195 irreducible k-points. The sums over the Fermi surface are at 300 K, without spin–orbit coupling. The plasma frequency is Drude's, unscreened. All electrons are taken to have one mean free path λ, which isn't calculated. Correlations that make electrons heavier are left out."], "values": {"plasma_frequency_eV": 2.48, "rms_fermi_velocity_1e5_m_per_s": 3.72, "resistivity_times_mean_free_path_1e-16_ohm_m2": 32.1, "lowest_plasma_frequency_eV": 2.46, "highest_plasma_frequency_eV": 2.49, "resistivity_times_mean_free_path_along_best_axis_1e-16_ohm_m2": 31.1, "resistivity_times_mean_free_path_along_worst_axis_1e-16_ohm_m2": 34.1}, "structure": {"cell": {"a": 3.698, "c": 7.349}, "sites": [["Hf", "1a", 0, 0, 0], ["Ni", "1c", 0.5, 0.5, 0], ["Ni", "1d", 0.5, 0.5, 0.5], ["Ni", "4i", 0, 0.5, 0.2498], ["Sn", "1b", 0, 0, 0.5]], "relaxed_in": "r²SCAN", "starting_structure": "a guess, made by putting other elements into another crystal's structure, and relaxing or resizing it with learned potentials"}, "ground_state": {"method": "r²SCAN", "program": "dft", "energy_above_hull_meV_per_atom": 8, "magnetic_order": "none"}, "notes_on_the_results": {"notes": ["The plasma frequency is 2.49 eV in the ab plane and 2.46 along c, with a root mean square of 2.48. On their own k-mesh, these sums have 0.21 states per eV and atom at the Fermi level.", "The resistivity times λ is 31.1 × 10⁻¹⁶ Ω m² in the ab plane and 34.1 along c, with a harmonic mean of 32.1."]}, "run_times": {"this_property": ["r²SCAN single point with band energies, 2 runs (8 atoms, 432 k-points): 17 s (bands at 90 k-points) and 23 s (bands at 195 k-points) on 4 vCPUs (AMD EPYC).", "r²SCAN single point with band energies (8 atoms, 432 k-points, bands at 320 k-points): 13 s on 16 vCPUs (AMD EPYC).", "BoltzTraP2, band interpolation and Boltzmann transport, 2 runs (8 atoms, 8 bands): 4 s (90 irreducible k-points) and 4 s (195 irreducible k-points) on 4 vCPUs (AMD EPYC).", "Together these used 6.7 vCPU-minutes."]}}